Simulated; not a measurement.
{"material": "Fm-3m NaCl(100) on Pm-3m PbTiO₃(100)", "family": "junctions of semiconductors and insulators", "design": {"substrate": "PbTiO3 Pm-3m", "film": "NaCl", "fit": 1}, "method": "One abrupt interface between two stoichiometric slabs in vacuum, at 0 K, with the film strained to the substrate. Each crystal was relaxed beforehand in r²SCAN+rVV10 in VASP. The learned potential PET-MAD ranked its faces and endings, and with D3 chose the arrangement, and but for a ferromagnet set the film's thinning and inner displacements and each slab's far face, which DFT holds as they are. r²SCAN+rVV10 in our DFT code (PAW, 480 eV, dipole correction) relaxed up to 6 Å on each side of the interface, and the same atoms of each slab alone, for up to three pairs of endings. The values are those of the pair with the highest work of separation less what its two cuts cost in the potential. Band edges are those of the unstrained bulk crystals in HSE06, plus any spin–orbit shift from r²SCAN in VASP, lined up by the atoms' potentials in each slab's middle, and followed to the interface along any field there.", "check_against_measurements": {"summary": "The valence offsets were compared with published measurements on 103 pairs, whatever face was measured, and the conduction offsets on 40, many of them derived from measured gaps. They were 0.91 and 0.93 eV off (root mean square). Half of the valence offsets were within 0.38 eV, but 19 missed by over 1 eV, and the worst by 3.9 eV. Sorted afterwards, those with a face that is said to be made neutral by a partly filled plane, or with a warning of a field, did no better than predicting no change, and those with a gap of over 6 eV were about 1.2 eV off. The work and the dipole are unchecked. About a fifth of the library was added after this comparison: most of its magnets, ordered alloys and semimetals, every crystal of over 24 atoms, and those with Pr, Nd or a noble gas.", "properties": {"valence offset": {"bar": "missed, with a mean error in a change of 0.92 eV, against a bar of 0.35 and 1.76 for predicting no change", "least_change_taken_as_resolved": "0.95 eV"}, "conduction offset": {"bar": "missed, with a mean error in a change of 0.70 eV, against a bar of 0.35 and 1.42 for predicting no change", "least_change_taken_as_resolved": "0.95 eV"}}}, "known_limit": "Where a line on other endings gives only their values, their warnings weren't printed. Such an ending may have a field, charge in its bands, next to no gap or rearranged atoms, as about half of those in a test of junctions did. Our DFT code often warns that a k-mesh, which is shifted off Γ, lacks the crystal's symmetry. For 107 bulk crystals with that warning, the HSE06 gaps were within 0.1 eV of VASP's. Its effect on the slabs is untested.", "warnings": ["Nothing tests whether the two crystals would react, or whether this interface could be grown. Other faces, endings or oxygen contents can give very different values."], "substrate": {"formula": "PbTiO3", "space_group": "Pm-3m", "lattice_lengths_A": [3.93, 3.93, 3.93], "face": "(100)", "cells_in_the_ending": 1, "outer_planes_before_relaxing": "TiO₂, PbO at 2.0 Å", "hse06_gap_eV": 2.71, "spin_orbit_coupling_included": true, "bare_ionisation_energy_eV": 6.32, "bare_electron_affinity_eV": 3.61}, "film": {"formula": "NaCl", "space_group": "Fm-3m", "lattice_lengths_A": [5.551, 5.551, 5.551], "face": "(100)", "cells_in_the_ending": 1, "outer_planes_before_relaxing": "NaCl, NaCl at 2.8 Å", "hse06_gap_eV": 6.69, "spin_orbit_coupling_included": false, "bare_ionisation_energy_eV": 7.57, "bare_electron_affinity_eV": 0.89}, "fit": "1 cell of NaCl(100) on 1 of PbTiO₃(100), with [01-1] along [010], in 15.4 Å² and 39 atoms; the film is strained by +0.1% and +0.1% in the plane and +0.2% along its normal", "values": {"valence_offset_eV": -0.9, "conduction_offset_eV": 3.08, "work_of_separation_J_per_m2": 1.06, "shortest_distance_across_A": 2.53, "interface_dipole_eV": 0.36, "alignment": "straddling (type I), with the lower conduction edge in PbTiO₃ and the higher valence edge in PbTiO₃"}, "standard_errors": {}, "definitions": {"valence_offset_eV": "The film's valence edge less the substrate's.", "conduction_offset_eV": "The film's conduction edge less the substrate's.", "work_of_separation_J_per_m2": "The energy to part the interface into two relaxed slabs, with the film still strained.", "shortest_distance_across_A": "The shortest distance between an atom of the substrate and one of the film.", "interface_dipole_eV": "How far joining raises the film's levels against the substrate's, from where a common vacuum level puts them."}, "search": ["the learned potential PET-MAD, with D3's dispersion, relaxed 32 placings of 2 pairs of endings, and has a work of separation of 1.11 J/m² for this one", "PbTiO₃ ends, before relaxing and in one cell of its face, in TiO₂, PbO at 2.0 Å", "NaCl ends, before relaxing and in one cell of its face, in NaCl, NaCl at 2.8 Å"], "other_endings": ["in the same DFT with PbTiO₃ ending in PbO, TiO₂ at 2.0 Å, which ranks 0.57 J/m² behind: valence offset −1.70 eV, conduction offset +2.28 eV, dipole +0.67 eV and work of separation 0.49 J/m²"], "bonding": "shortest distance across 2.53 Å (Cl–Ti, the film's atom first); contacts within 1.17 times their covalent radii and 0.7 Å of both atoms' shortest: Cl–Ti 6.5 per nm² at 2.53 Å, Na–O 13.0 per nm² at 2.70 Å", "structure": {"cell_A": [[3.93, 0.0, 0.0], [0.0, 3.93, 0.0], [0.0, 0.0, 50.4]], "symbols": "Pb O Ti O O Pb O Ti O O Pb O Ti O O Pb O Ti O O Pb O Ti O O Na Cl Na Cl Na Cl Na Cl Na Cl Na Cl Na Cl", "substrate_atoms": 25, "positions_from_the_learned_potential_A": [[0.44, 0.05, 6.85], [1.83, 1.96, 6.84], [2.09, 1.99, 8.71], [3.89, 1.93, 8.76], [1.84, 3.92, 8.72], [0.21, 0.03, 10.77], [1.88, 1.95, 10.74], [1.96, 1.96, 12.7], [0.0, 1.96, 12.7], [1.96, 0.0, 12.7], [0.0, 0.0, 14.66], [1.96, 1.96, 14.66], [1.96, 1.96, 16.63], [0.0, 1.96, 16.63], [1.96, 0.0, 16.63], [0.0, 0.0, 18.59], [1.96, 1.96, 18.59], [1.9, 2.03, 20.54], [0.04, 1.91, 20.54], [2.02, 3.89, 20.54], [3.78, 0.14, 22.59], [2.03, 1.91, 22.52], [1.87, 2.06, 24.41], [0.05, 1.91, 24.48], [2.02, 3.89, 24.47], [0.0, 0.02, 43.45], [1.97, 1.98, 43.56], [1.98, 1.99, 40.75], [0.0, 0.02, 40.72], [0.0, 0.02, 37.95], [1.96, 1.99, 37.95], [1.96, 1.99, 35.17], [0.0, 0.02, 35.17], [0.0, 0.02, 32.38], [1.96, 1.99, 32.38], [1.96, 1.98, 29.67], [3.93, 0.02, 29.55], [3.91, 0.02, 26.47], [1.98, 1.96, 26.94]], "relaxed_positions_A": [[0.44, 0.05, 6.85], [1.83, 1.96, 6.84], [2.09, 1.99, 8.71], [3.89, 1.93, 8.76], [1.84, 3.92, 8.72], [0.21, 0.03, 10.77], [1.88, 1.95, 10.74], [1.96, 1.96, 12.7], [0.0, 1.96, 12.7], [1.96, 0.0, 12.7], [0.0, 0.0, 14.66], [1.96, 1.96, 14.66], [1.96, 1.96, 16.63], [0.0, 1.96, 16.63], [1.96, 0.0, 16.63], [0.0, 0.0, 18.59], [1.96, 1.96, 18.59], [1.9, 2.03, 20.53], [0.03, 1.92, 20.54], [2.01, 3.9, 20.54], [3.8, 0.13, 22.59], [2.03, 1.91, 22.53], [1.88, 2.05, 24.42], [0.05, 1.91, 24.49], [2.02, 3.89, 24.49], [0.01, 0.01, 43.48], [1.97, 1.97, 43.59], [1.98, 1.98, 40.77], [0.0, 0.01, 40.74], [0.0, 0.01, 37.97], [1.97, 1.97, 37.97], [1.97, 1.97, 35.19], [0.0, 0.01, 35.19], [0.0, 0.01, 32.41], [1.97, 1.97, 32.41], [1.97, 1.97, 29.68], [3.93, 0.01, 29.58], [3.91, 0.02, 26.41], [1.98, 1.95, 26.94]], "largest_force_eV_per_A": 0.047}, "run_times": ["structure search with the learned potential PET-MAD and D3 (39 atoms): 143 s on 16 vCPUs (AMD EPYC).", "r²SCAN+rVV10 potentials and edges of a bulk crystal in our DFT code, 2 runs (2 to 5 atoms): 4 to 7 s each on 16 vCPUs (AMD EPYC).", "HSE06 band edges of a bulk crystal in our DFT code, 2 runs (2 to 5 atoms): 5 s each on 16 vCPUs (AMD EPYC, Intel Xeon).", "r²SCAN+rVV10 relaxation of a slab in our DFT code, 5 runs (14 to 39 atoms): 17 to 94 s each on 16 vCPUs (AMD EPYC, Intel Xeon).", "r²SCAN+rVV10 single point of a slab in our DFT code, 5 runs (14 to 39 atoms): 6 to 46 s each on 16 vCPUs (AMD EPYC, Intel Xeon)."]}